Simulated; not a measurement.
{"material": "amorphous Si₆₄Mg₃₆ oxide", "family": "silicate, aluminate and oxynitride glasses", "design": {"Al": 0, "Mg": 36, "Sr": 0, "La": 0, "Y": 0, "Sc": 0, "Ta": 0, "Ti": 0, "nitrogen": 0}, "nominal_atomic_percent": {"Si": 24.24, "Mg": 13.64, "O": 62.12}, "method": "One small cell of this glass, which a learned potential quenched from the melt. r²SCAN in the DFT code relaxed the atoms without spin, in a cell whose volume the potential had set, and HSE06 was run on the result. A gap lies between a cell's highest filled and lowest empty levels at Γ, so tail and defect states count. The formation energy is from the elements' crystals and O₂ and N₂ molecules, with no correction. The quench is many orders of magnitude faster than any real melt's, and the glass has no hydrogen or pores, so a deposited film may be denser or lighter. This composition may crystallise or unmix when it is really melted.", "check_against_measurements": "None of these values has been checked against measurements.", "atoms_in_the_cell": {"Mg": 11, "O": 51, "Si": 20}, "shows_crystalline_order": false, "formation_energy_ev_per_atom": -2.877, "r2scan_gap_ev": 4.331, "hse06_gap_ev": 5.431, "relaxation": {"converged": true, "steps": 6, "energy_change_ev": -0.104, "largest_force_left_ev_per_angstrom": 0.055}, "structure_from_the_learned_potential": {"cubic_cell_side_angstrom": 10.361, "positions_angstrom": {"Mg": [[4.491, 0.764, 6.74], [4.486, 3.713, 8.865], [4.618, 6.593, 0.128], [7.636, 1.314, 8.037], [7.257, 9.482, 0.229], [6.666, 6.034, 8.37], [9.231, 9.852, 5.383], [1.651, 0.67, 6.1], [6.13, 8.387, 5.686], [8.817, 2.05, 0.488], [6.413, 8.418, 2.947]], "O": [[2.999, 8.769, 8.281], [3.081, 7.994, 0.683], [5.268, 7.394, 8.875], [10.129, 1.703, 1.816], [1.367, 6.222, 7.907], [9.808, 7.939, 8.68], [0.103, 9.889, 6.937], [9.854, 7.068, 6.221], [3.321, 5.16, 9.537], [8.124, 8.571, 1.736], [9.251, 5.331, 8.16], [5.606, 4.568, 7.512], [3.421, 0.647, 5.125], [3.476, 0.049, 10.241], [3.068, 8.534, 4.483], [4.189, 7.255, 6.5], [0.777, 1.15, 4.505], [5.264, 7.116, 4.161], [5.073, 2.668, 10.262], [2.254, 6.427, 2.353], [7.351, 3.355, 1.113], [0.956, 10.078, 9.348], [7.217, 6.88, 6.71], [9.889, 7.297, 3.3], [5.87, 4.88, 2.624], [3.307, 4.083, 3.109], [8.994, 2.371, 4.082], [8.592, 10.178, 9.049], [8.834, 2.737, 8.957], [7.585, 3.578, 6.008], [5.452, 8.82, 1.118], [8.538, 5.395, 2.032], [0.559, 4.88, 3.477], [5.517, 9.715, 4.199], [8.362, 1.074, 6.226], [5.368, 9.446, 7.211], [7.949, 8.353, 4.834], [8.506, 5.633, 4.603], [2.775, 0.964, 7.785], [9.579, 9.991, 3.353], [6.476, 5.72, 0.193], [3.501, 10.083, 2.468], [0.562, 8.496, 1.425], [5.343, 2.36, 2.539], [2.768, 5.925, 4.799], [5.812, 2.071, 7.184], [5.186, 3.594, 4.945], [7.016, 0.982, 0.686], [1.095, 6.219, 0.103], [0.912, 3.935, 8.977], [10.022, 3.176, 6.644]], "Si": [[1.744, 5.339, 9.24], [3.927, 9.396, 1.066], [8.349, 6.927, 5.582], [4.446, 8.222, 7.785], [10.174, 6.668, 7.751], [10.015, 9.566, 8.477], [9.498, 5.715, 3.318], [2.178, 5.241, 3.445], [6.068, 2.252, 1.047], [4.91, 3.731, 3.334], [9.834, 3.754, 8.192], [2.527, 10.203, 8.929], [8.796, 2.544, 5.688], [1.647, 7.311, 1.161], [7.064, 4.929, 1.48], [3.83, 7.152, 4.908], [9.593, 8.626, 2.403], [6.012, 3.491, 6.367], [3.904, 9.904, 4.056], [10.072, 1.303, 3.342]]}}, "structure_relaxed_by_dft": {"cubic_cell_side_angstrom": 10.361, "positions_angstrom": {"Mg": [[4.486, 0.759, 6.71], [4.511, 3.63, 8.806], [4.599, 6.53, 0.099], [7.632, 1.32, 8.052], [7.266, 9.499, 0.248], [6.645, 6.033, 8.348], [9.296, 9.906, 5.359], [1.645, 0.623, 6.12], [6.143, 8.418, 5.69], [8.847, 2.101, 0.526], [6.404, 8.459, 2.957]], "O": [[2.989, 8.753, 8.282], [3.106, 7.972, 0.684], [5.256, 7.39, 8.883], [10.188, 1.743, 1.83], [1.38, 6.189, 7.901], [9.843, 7.918, 8.715], [0.096, 9.873, 6.963], [9.872, 7.101, 6.248], [3.341, 5.094, 9.496], [8.118, 8.508, 1.704], [9.26, 5.328, 8.158], [5.596, 4.598, 7.477], [3.391, 0.662, 5.111], [3.495, 0.039, 10.235], [3.08, 8.538, 4.509], [4.264, 7.268, 6.486], [0.622, 1.024, 4.595], [5.28, 7.142, 4.149], [5.135, 2.613, 10.205], [2.232, 6.457, 2.383], [7.352, 3.371, 1.122], [0.956, 10.074, 9.368], [7.23, 6.921, 6.733], [9.919, 7.297, 3.275], [5.849, 4.882, 2.608], [3.286, 4.109, 3.082], [8.967, 2.37, 4.064], [8.584, 10.152, 9.043], [8.83, 2.744, 8.969], [7.565, 3.572, 5.996], [5.464, 8.873, 1.123], [8.537, 5.394, 2.066], [0.559, 4.888, 3.519], [5.499, 9.733, 4.214], [8.337, 1.076, 6.24], [5.36, 9.46, 7.237], [7.978, 8.393, 4.865], [8.503, 5.683, 4.623], [2.781, 0.942, 7.789], [9.524, 9.991, 3.262], [6.482, 5.74, 0.213], [3.483, 10.063, 2.472], [0.554, 8.488, 1.384], [5.312, 2.373, 2.5], [2.791, 5.925, 4.812], [5.744, 2.116, 7.188], [5.155, 3.595, 4.925], [7.066, 0.993, 0.733], [1.147, 6.203, 0.092], [0.913, 3.91, 8.973], [9.991, 3.167, 6.639]], "Si": [[1.767, 5.305, 9.227], [3.927, 9.399, 1.074], [8.369, 6.976, 5.61], [4.442, 8.226, 7.784], [10.195, 6.66, 7.762], [10.021, 9.547, 8.493], [9.499, 5.73, 3.346], [2.175, 5.264, 3.467], [6.086, 2.253, 1.038], [4.888, 3.734, 3.314], [9.827, 3.745, 8.178], [2.523, 10.19, 8.936], [8.772, 2.529, 5.675], [1.656, 7.316, 1.151], [7.066, 4.935, 1.496], [3.854, 7.158, 4.905], [9.585, 8.608, 2.368], [5.994, 3.509, 6.342], [3.893, 9.911, 4.061], [10.039, 1.292, 3.332]]}}, "run_times": ["a learned potential's quench at 7 K/ps in LAMMPS, 4 melts to a run, 4 runs (399 to 401 atoms): 3,421 to 4,757 s each on 4 vCPUs (AMD EPYC).", "a learned potential's quench of 6 small cells in LAMMPS (79 atoms): 209 s on 4 vCPUs (Intel Xeon).", "r²SCAN relaxation, 6 runs (79 to 82 atoms): 19 to 27 s each on 16 vCPUs (AMD EPYC).", "r²SCAN single point, 6 runs (79 to 82 atoms): 5 to 21 s each on 16 vCPUs (AMD EPYC, Intel Xeon).", "HSE06 single point, 6 runs (79 to 82 atoms): 12 to 26 s each on 16 vCPUs (AMD EPYC)."]}